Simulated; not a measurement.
{"material": "P4/nmm ThOS(001) on P-4m2 InGaSb₂(001) [zincblende (100)]", "family": "junctions of semiconductors and insulators", "design": {"substrate": "InGaSb2", "film": "ThOS", "fit": 1}, "method": "One abrupt interface between two stoichiometric slabs in vacuum, at 0 K, with the film strained to the substrate. Indices are on the axes of each space group's standard setting. Each crystal was relaxed beforehand in r²SCAN+rVV10 in VASP. The learned potential PET-MAD ranked its faces and endings, and with D3 chose the arrangement, and but for magnetic metals and some other magnets set the film's thinning and inner displacements and each slab's far face, which DFT holds as they are. r²SCAN+rVV10 in our DFT code (PAW, 480 eV, dipole correction) relaxed up to 6 Å on each side of the interface, and the same atoms of each slab alone, for up to three pairs of endings. The values are those of the pair with the highest work of separation less the cost of its two cuts, which is the potential's less what the bare slabs gain in DFT. Band edges are those of the unstrained bulk crystals in HSE06, plus any spin–orbit shift from r²SCAN in VASP, lined up by the atoms' potentials in each slab's middle, and followed to the interface along any field there.", "check_against_measurements": {"summary": "The valence offsets were compared with published measurements on 103 pairs, whatever face was measured, and the conduction offsets on 40, many of them derived from measured gaps. They were 0.91 and 0.93 eV off (root mean square). Half of the valence offsets were within 0.38 eV, but 19 missed by over 1 eV, and the worst by 3.9 eV. Sorted afterwards, those with a face that is said to be made neutral by a partly filled plane, or with a warning of a field, did no better than predicting no change, and those with a gap of over 6 eV were about 1.2 eV off. The work and the dipole are unchecked. About a fifth of the library was added after this comparison: most of its magnets, ordered alloys and semimetals, every crystal of over 24 atoms, and those with Pr, Nd or a noble gas.", "properties": {"valence offset": {"bar": "missed, with a mean error in a change of 0.92 eV, against a bar of 0.35 and 1.76 for predicting no change", "least_change_taken_as_resolved": "0.95 eV"}, "conduction offset": {"bar": "missed, with a mean error in a change of 0.70 eV, against a bar of 0.35 and 1.42 for predicting no change", "least_change_taken_as_resolved": "0.95 eV"}}}, "warnings": ["Under this face, InGaSb₂'s ordered cell has planes with unlike shares of In and Ga, where a random alloy's are alike. So its bare levels and the values belong to this ordering and ending, and needn't be the alloy's.", "InGaSb₂ is a small ordered cell, which stands for a crystal whose mixed atoms are usually disordered. Its gap and band edges may differ from a random one's by a few tenths of an eV.", "Nothing tests how far the two crystals would react in time, or whether this interface could be grown. Other faces, endings or oxygen contents can give very different values."], "caution": "Some of these results are doubtful; see the notes after them.", "substrate": {"formula": "InGaSb2", "space_group": "P-4m2", "lattice_lengths_A": [4.445, 4.445, 6.388], "face": "(001)", "cells_in_the_ending": 2, "outer_planes_before_relaxing": "In, Sb₂ at 1.7 Å", "on_the_relaxed_bare_face": "each element's outermost atom lies at a depth of 0.0 Å for In, 0.2 Å for Sb and 1.8 Å for Ga", "hse06_gap_eV": 0.11, "r2scan_rvv10_gap_without_spin_orbit_coupling_eV": 0.06, "spin_orbit_coupling_included": true, "bare_ionisation_energy_eV": 4.17, "bare_electron_affinity_eV": 4.06}, "film": {"formula": "ThOS", "space_group": "P4/nmm", "lattice_lengths_A": [3.967, 3.967, 6.753], "face": "(001)", "cells_in_the_ending": 1, "outer_planes_before_relaxing": "S, Th at 1.1 Å, O₂ at 2.4 Å", "on_the_relaxed_bare_face": "each element's outermost atom lies at a depth of 0.0 Å for S, 1.1 Å for Th and 2.5 Å for O", "note": "The lattice lengths are the unstrained crystal's, and the bare levels the strained film's.", "hse06_gap_eV": 1.85, "r2scan_rvv10_gap_without_spin_orbit_coupling_eV": 1.46, "spin_orbit_coupling_included": true, "bare_ionisation_energy_eV": 6.81, "bare_electron_affinity_eV": 4.96}, "fit": "5 cells of ThOS(001) on 4 of InGaSb₂(001), with [2-10] along [010], in 79.0 Å² and 184 atoms; the film is strained by +0.2% and +0.2% in the plane and −0.1% along its normal", "values": {"valence_offset_eV": -2.13, "conduction_offset_eV": -0.4, "work_of_separation_J_per_m2": 0.37, "shortest_distance_across_A": 2.8, "interface_dipole_eV": 0.5, "alignment": "a broken gap (type III), with the lower conduction edge in ThOS and the higher valence edge in InGaSb₂"}, "standard_errors": {"work_of_separation_J_per_m2": 0.03, "valence_offset_eV": 0.2, "conduction_offset_eV": 0.2, "interface_dipole_eV": 0.22, "shortest_distance_across_A": 0.13}, "definitions": {"valence_offset_eV": "The film's valence edge less the substrate's.", "conduction_offset_eV": "The film's conduction edge less the substrate's.", "work_of_separation_J_per_m2": "The energy to part the interface into two relaxed slabs, with the film still strained.", "shortest_distance_across_A": "The shortest distance between an atom of the substrate and one of the film.", "interface_dipole_eV": "How far joining raises the film's levels against the substrate's, from where a common vacuum level puts them.", "standard_errors": "Rough allowances for tied endings, a field in a slab, charge in r²SCAN's bands or a semimetal's gap on the k-mesh. They aren't statistical, and leave out the method's own error."}, "search": ["the learned potential PET-MAD, with D3's dispersion, relaxed 32 placings of 2 pairs of endings, and has a work of separation of 0.43 J/m² for this one", "InGaSb₂(001) is made neutral by a partly filled outer plane, and ends, before relaxing and in 2 cells of its face, in In, Sb₂ at 1.7 Å", "ThOS ends, before relaxing and in one cell of its face, in S, Th at 1.1 Å, O₂ at 2.4 Å", "InGaSb₂'s indices are on its ordered cell's axes, and its (001) is the (100) face of its parent zincblende"], "other_endings": ["in the same DFT with InGaSb₂ ending in Ga, Sb₂ at 1.5 Å, which ranks 0.01 J/m² behind: valence offset −2.13 eV, conduction offset −0.39 eV, dipole +0.31 eV and work of separation 0.32 J/m², with a bare ionisation energy of 4.36 eV for InGaSb₂ and S–Ga nearest across (its joined cell's furthest atom, of Ga, moved 1.05 Å; less sure, for charge in r²SCAN's own bands and a rearranged bare slab)", "another pair of endings ties with the first, in this ranking or in the potential's alone, so its values could have come first"], "bonding": "shortest distance across 2.80 Å (S–In, the film's atom first); contacts within 1.17 times their covalent radii and 0.7 Å of both atoms' shortest: S–In 2.5 per nm² at 2.80 Å", "structure": {"cell_A": [[0.0, 8.889, 0.0], [-8.889, 0.0, 0.0], [0.0, 0.0, 64.0]], "symbols": "In Sb Sb Ga Ga Sb Sb In In Sb Sb Ga Ga Sb Sb In In Sb Sb Ga Ga Sb Sb In In Sb Sb Ga Ga Sb Sb In In Sb Sb Ga Ga Sb Sb In In Sb Sb Ga Ga Sb Sb In In Sb Sb Ga Ga Sb Sb In In Sb Sb Ga Ga Sb Sb In S Th O O Th S S Th O O Th S S Th O O Th S S Th O O Th S S Th O O Th S S Th O O Th S S Th O O Th S S Th O O Th S S Th O O Th S S Th O O Th S S Th O O Th S S Th O O Th S S Th O O Th S S Th O O Th S S Th O O Th S S Th O O Th S S Th O O Th S S Th O O Th S S Th O O Th S S Th O O Th S", "substrate_atoms": 64, "positions_from_the_learned_potential_A": [[-0.0, 0.01, 6.62], [-0.0, 6.23, 6.77], [-0.0, 2.68, 6.77], [-2.23, 6.67, 8.32], [-2.23, 2.23, 8.32], [-6.64, 4.45, 9.84], [-2.24, 4.45, 9.85], [0.0, 0.0, 11.54], [0.0, 4.44, 11.54], [0.0, 6.67, 13.25], [0.0, 2.22, 13.25], [-2.22, 6.67, 14.74], [-2.22, 2.22, 14.74], [-6.67, 4.44, 16.22], [-2.22, 4.44, 16.22], [0.0, 0.0, 17.93], [0.0, 4.44, 17.93], [0.0, 6.67, 19.64], [0.0, 2.22, 19.64], [-2.22, 6.67, 21.12], [-2.22, 2.22, 21.12], [-6.67, 4.44, 22.61], [-2.22, 4.44, 22.61], [0.0, 0.0, 24.32], [0.0, 4.44, 24.32], [-0.04, 6.64, 26.03], [-0.05, 2.24, 25.98], [-2.23, 6.66, 27.64], [-2.22, 2.21, 27.59], [-6.3, 4.39, 28.94], [-2.72, 4.41, 29.14], [-0.05, 4.08, 29.74], [-4.45, 4.46, 6.62], [-4.45, 1.78, 6.77], [-4.45, 7.13, 6.77], [-6.67, 2.23, 8.32], [-6.67, 6.67, 8.32], [-2.2, 0.0, 9.84], [-6.69, 0.01, 9.85], [-4.44, 4.44, 11.54], [-4.44, 0.0, 11.54], [-4.44, 2.22, 13.25], [-4.44, 6.67, 13.25], [-6.67, 2.22, 14.74], [-6.67, 6.67, 14.74], [-2.22, 0.0, 16.22], [-6.67, 0.0, 16.22], [-4.44, 4.44, 17.93], [-4.44, 0.0, 17.93], [-4.44, 2.22, 19.64], [-4.44, 6.67, 19.64], [-6.67, 2.22, 21.12], [-6.67, 6.67, 21.12], [-2.22, 0.0, 22.61], [-6.67, 0.0, 22.61], [-4.44, 4.44, 24.32], [-4.44, 0.0, 24.32], [-4.39, 2.2, 25.98], [-4.42, 6.69, 26.03], [-6.67, 2.22, 27.38], [-6.68, 6.66, 27.51], [-1.72, 0.02, 29.13], [-7.04, 0.05, 28.93], [-4.39, 0.33, 29.74], [-4.91, 7.52, 57.38], [-4.02, 1.29, 56.25], [-5.79, 0.41, 54.92], [-3.13, 8.41, 54.93], [-4.91, 7.52, 53.59], [-4.02, 1.3, 52.51], [-4.91, 7.52, 50.63], [-4.02, 1.3, 49.54], [-5.79, 0.41, 48.19], [-3.13, 8.41, 48.2], [-4.91, 7.52, 46.85], [-4.02, 1.3, 45.76], [-4.91, 7.52, 43.88], [-4.02, 1.3, 42.8], [-5.79, 0.41, 41.45], [-3.13, 8.41, 41.45], [-4.91, 7.52, 40.1], [-4.02, 1.3, 39.01], [-4.91, 7.52, 37.14], [-4.0, 1.31, 36.07], [-5.78, 0.42, 34.73], [-3.12, 8.43, 34.71], [-4.93, 7.49, 33.48], [-4.11, 1.28, 32.18], [-1.35, 0.41, 57.38], [-0.47, 3.07, 56.25], [-2.24, 2.19, 54.92], [-8.46, 1.3, 54.93], [-1.36, 0.41, 53.59], [-0.46, 3.08, 52.51], [-1.35, 0.41, 50.63], [-0.46, 3.08, 49.54], [-2.24, 2.19, 48.19], [-8.46, 1.3, 48.2], [-1.35, 0.41, 46.85], [-0.46, 3.08, 45.76], [-1.35, 0.41, 43.88], [-0.46, 3.08, 42.8], [-2.24, 2.19, 41.45], [-8.46, 1.3, 41.45], [-1.35, 0.41, 40.1], [-0.46, 3.08, 39.01], [-1.35, 0.41, 37.14], [-0.48, 3.07, 36.07], [-2.24, 2.19, 34.62], [-8.48, 1.31, 34.7], [-1.34, 0.35, 33.37], [-0.36, 3.11, 32.17], [-3.13, 3.97, 57.38], [-2.24, 6.63, 56.25], [-4.02, 5.74, 54.92], [-1.35, 4.85, 54.93], [-3.13, 3.96, 53.59], [-2.24, 6.63, 52.51], [-3.13, 3.97, 50.63], [-2.24, 6.63, 49.54], [-4.02, 5.74, 48.19], [-1.35, 4.85, 48.2], [-3.13, 3.97, 46.85], [-2.24, 6.63, 45.76], [-3.13, 3.97, 43.88], [-2.24, 6.63, 42.8], [-4.02, 5.74, 41.45], [-1.35, 4.85, 41.45], [-3.13, 3.97, 40.1], [-2.24, 6.63, 39.01], [-3.13, 3.97, 37.14], [-2.24, 6.63, 36.09], [-4.0, 5.74, 34.75], [-1.35, 4.84, 34.71], [-3.14, 4.02, 33.37], [-2.24, 6.64, 32.27], [-8.47, 5.74, 57.38], [-7.58, 8.41, 56.25], [-0.46, 7.52, 54.92], [-6.68, 6.63, 54.93], [-8.47, 5.74, 53.59], [-7.57, 8.41, 52.51], [-8.46, 5.74, 50.63], [-7.57, 8.41, 49.54], [-0.46, 7.52, 48.19], [-6.69, 6.63, 48.2], [-8.46, 5.74, 46.85], [-7.57, 8.41, 45.76], [-8.46, 5.74, 43.88], [-7.57, 8.41, 42.8], [-0.46, 7.52, 41.45], [-6.69, 6.63, 41.45], [-8.46, 5.74, 40.1], [-7.57, 8.41, 39.01], [-8.46, 5.74, 37.14], [-7.58, 8.43, 36.09], [-0.48, 7.53, 34.75], [-6.68, 6.63, 34.79], [-8.44, 5.77, 33.48], [-7.58, 8.36, 32.33], [-6.69, 2.19, 57.38], [-5.8, 4.85, 56.25], [-7.57, 3.96, 54.92], [-4.91, 3.08, 54.93], [-6.69, 2.19, 53.59], [-5.8, 4.86, 52.51], [-6.68, 2.19, 50.63], [-5.79, 4.86, 49.54], [-7.57, 3.97, 48.19], [-4.91, 3.08, 48.2], [-6.68, 2.19, 46.85], [-5.8, 4.86, 45.76], [-6.68, 2.19, 43.88], [-5.79, 4.86, 42.8], [-7.57, 3.97, 41.45], [-4.91, 3.08, 41.45], [-6.68, 2.19, 40.1], [-5.8, 4.86, 39.01], [-6.68, 2.19, 37.14], [-5.79, 4.84, 36.1], [-7.58, 3.95, 34.74], [-4.89, 3.06, 34.7], [-6.69, 2.19, 33.44], [-5.79, 4.9, 32.34]], "relaxed_positions_A": [[-0.0, 0.01, 6.62], [-0.0, 6.23, 6.77], [-0.0, 2.68, 6.77], [-2.23, 6.67, 8.32], [-2.23, 2.23, 8.32], [-6.64, 4.45, 9.84], [-2.24, 4.45, 9.85], [0.0, 0.0, 11.54], [0.0, 4.44, 11.54], [0.0, 6.67, 13.25], [0.0, 2.22, 13.25], [-2.22, 6.67, 14.74], [-2.22, 2.22, 14.74], [-6.67, 4.44, 16.22], [-2.22, 4.44, 16.22], [0.0, 0.0, 17.93], [0.0, 4.44, 17.93], [0.0, 6.67, 19.64], [0.0, 2.22, 19.64], [-2.22, 6.67, 21.12], [-2.22, 2.22, 21.12], [-6.67, 4.44, 22.61], [-2.22, 4.44, 22.61], [0.0, 0.0, 24.32], [0.0, 4.44, 24.32], [-0.04, 6.64, 26.05], [-0.05, 2.24, 25.99], [-2.23, 6.66, 27.65], [-2.22, 2.22, 27.6], [-6.26, 4.39, 28.96], [-2.77, 4.4, 29.19], [-0.05, 4.11, 29.6], [-4.45, 4.46, 6.62], [-4.45, 1.78, 6.77], [-4.45, 7.13, 6.77], [-6.67, 2.23, 8.32], [-6.67, 6.67, 8.32], [-2.2, 0.0, 9.84], [-6.69, 0.01, 9.85], [-4.44, 4.44, 11.54], [-4.44, 0.0, 11.54], [-4.44, 2.22, 13.25], [-4.44, 6.67, 13.25], [-6.67, 2.22, 14.74], [-6.67, 6.67, 14.74], [-2.22, 0.0, 16.22], [-6.67, 0.0, 16.22], [-4.44, 4.44, 17.93], [-4.44, 0.0, 17.93], [-4.44, 2.22, 19.64], [-4.44, 6.67, 19.64], [-6.67, 2.22, 21.12], [-6.67, 6.67, 21.12], [-2.22, 0.0, 22.61], [-6.67, 0.0, 22.61], [-4.44, 4.44, 24.32], [-4.44, 0.0, 24.32], [-4.39, 2.2, 25.99], [-4.41, 6.7, 26.05], [-6.67, 2.22, 27.38], [-6.67, 6.67, 27.49], [-1.67, 0.03, 29.19], [-7.08, 0.06, 28.97], [-4.39, 0.31, 29.6], [-4.91, 7.52, 57.41], [-4.02, 1.3, 56.29], [-5.79, 0.41, 54.96], [-3.13, 8.41, 54.96], [-4.91, 7.52, 53.62], [-4.02, 1.3, 52.54], [-4.9, 7.52, 50.67], [-4.02, 1.3, 49.58], [-5.79, 0.41, 48.23], [-3.13, 8.41, 48.23], [-4.91, 7.52, 46.88], [-4.02, 1.3, 45.8], [-4.9, 7.52, 43.92], [-4.02, 1.3, 42.83], [-5.79, 0.41, 41.48], [-3.13, 8.41, 41.49], [-4.91, 7.52, 40.13], [-4.02, 1.3, 39.05], [-4.9, 7.52, 37.17], [-4.0, 1.31, 36.09], [-5.79, 0.42, 34.76], [-3.13, 8.43, 34.73], [-4.92, 7.5, 33.47], [-4.11, 1.3, 32.2], [-1.35, 0.41, 57.41], [-0.46, 3.07, 56.29], [-2.24, 2.19, 54.96], [-8.46, 1.3, 54.96], [-1.35, 0.41, 53.62], [-0.46, 3.08, 52.54], [-1.35, 0.41, 50.67], [-0.46, 3.08, 49.58], [-2.24, 2.19, 48.23], [-8.46, 1.3, 48.23], [-1.35, 0.41, 46.88], [-0.46, 3.08, 45.8], [-1.35, 0.41, 43.92], [-0.46, 3.08, 42.83], [-2.24, 2.19, 41.48], [-8.46, 1.3, 41.49], [-1.35, 0.41, 40.13], [-0.46, 3.08, 39.05], [-1.35, 0.41, 37.17], [-0.47, 3.07, 36.1], [-2.24, 2.19, 34.67], [-8.48, 1.31, 34.73], [-1.34, 0.37, 33.37], [-0.37, 3.08, 32.19], [-3.13, 3.97, 57.41], [-2.24, 6.63, 56.29], [-4.02, 5.74, 54.96], [-1.35, 4.85, 54.96], [-3.13, 3.97, 53.62], [-2.24, 6.63, 52.54], [-3.13, 3.97, 50.67], [-2.24, 6.63, 49.58], [-4.02, 5.74, 48.23], [-1.35, 4.86, 48.23], [-3.13, 3.97, 46.88], [-2.24, 6.63, 45.8], [-3.13, 3.97, 43.92], [-2.24, 6.63, 42.83], [-4.02, 5.74, 41.48], [-1.35, 4.86, 41.49], [-3.13, 3.97, 40.13], [-2.24, 6.63, 39.05], [-3.13, 3.97, 37.17], [-2.24, 6.64, 36.11], [-4.0, 5.74, 34.78], [-1.35, 4.84, 34.73], [-3.13, 4.01, 33.37], [-2.24, 6.64, 32.29], [-8.46, 5.74, 57.41], [-7.58, 8.41, 56.29], [-0.46, 7.52, 54.96], [-6.68, 6.63, 54.96], [-8.47, 5.74, 53.62], [-7.57, 8.41, 52.54], [-8.46, 5.75, 50.67], [-7.57, 8.41, 49.58], [-0.46, 7.52, 48.23], [-6.68, 6.63, 48.23], [-8.46, 5.74, 46.88], [-7.57, 8.41, 45.8], [-8.46, 5.75, 43.92], [-7.57, 8.41, 42.83], [-0.46, 7.52, 41.48], [-6.68, 6.63, 41.49], [-8.46, 5.74, 40.13], [-7.57, 8.41, 39.05], [-8.46, 5.75, 37.17], [-7.58, 8.42, 36.11], [-0.48, 7.53, 34.78], [-6.68, 6.63, 34.81], [-8.45, 5.77, 33.47], [-7.59, 8.35, 32.36], [-6.69, 2.19, 57.41], [-5.8, 4.85, 56.29], [-7.57, 3.97, 54.96], [-4.9, 3.08, 54.96], [-6.69, 2.19, 53.62], [-5.79, 4.86, 52.54], [-6.68, 2.19, 50.67], [-5.79, 4.86, 49.58], [-7.57, 3.97, 48.23], [-4.91, 3.08, 48.23], [-6.68, 2.19, 46.88], [-5.79, 4.86, 45.8], [-6.68, 2.19, 43.92], [-5.79, 4.86, 42.83], [-7.57, 3.97, 41.48], [-4.91, 3.08, 41.49], [-6.68, 2.19, 40.13], [-5.79, 4.86, 39.05], [-6.68, 2.19, 37.17], [-5.79, 4.84, 36.11], [-7.58, 3.96, 34.76], [-4.89, 3.07, 34.74], [-6.68, 2.19, 33.44], [-5.77, 4.91, 32.36]], "largest_force_eV_per_A": 0.049}, "notes_on_the_results": {"warnings": ["InGaSb₂'s bare levels, and so the dipole, are those of its partly filled plane, and may be far from a real surface's. So may the line-up, where the crystals hardly bond.", "r²SCAN inverts InGaSb₂'s bands, at least with spin–orbit coupling, so its shifts are those of its p and s levels at Γ, which were told apart once beforehand. Its edges are less sure for that.", "In r²SCAN's narrower gaps the two crystals' bands overlap, so charge that passes between them may make the offsets too small.", "Alone, the slab of InGaSb₂ has rearranged, moving an atom of In by 1.4 Å, much as in the joined cell. Its bare levels are that slab's, and the work is measured against it."]}, "run_times": ["structure search with the learned potential PET-MAD and D3 (184 atoms): 298 s on 16 vCPUs (AMD EPYC).", "r²SCAN+rVV10 potentials and edges of a bulk crystal in our DFT code, 2 runs (4 to 6 atoms): 4 to 9 s each on 16 vCPUs (AMD EPYC, Intel Xeon).", "HSE06 band edges of a bulk crystal in our DFT code, 2 runs (4 to 6 atoms): 6 s each on 16 vCPUs (AMD EPYC).", "r²SCAN+rVV10 relaxation of a slab in our DFT code, 5 runs (64 to 184 atoms): 59 to 584 s each on 16 vCPUs (AMD EPYC, Intel Xeon).", "r²SCAN+rVV10 single point of a slab in our DFT code, 2 runs (184 atoms): 331 to 347 s each on 60 vCPUs (AMD EPYC).", "r²SCAN+rVV10 single point of a slab in our DFT code, 3 runs (64 to 120 atoms): 52 to 168 s each on 16 vCPUs (AMD EPYC, Intel Xeon)."]}